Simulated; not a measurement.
{"material": "R-3m Ba₂NF(0001) on Fm-3m CaF₂(111)", "family": "junctions of semiconductors and insulators", "design": {"substrate": "CaF2", "film": "Ba2NF", "fit": 1}, "method": "One abrupt interface between two stoichiometric slabs in vacuum, at 0 K, with the film strained to the substrate. Indices are on the axes of each space group's standard setting. Each crystal was relaxed beforehand in r²SCAN+rVV10 in VASP. The learned potential PET-MAD ranked its faces and endings, and with D3 chose the arrangement, and but for magnetic metals and some other magnets set the film's thinning and inner displacements and each slab's far face, which DFT holds as they are. r²SCAN+rVV10 in our DFT code (PAW, 480 eV, dipole correction) relaxed up to 6 Å on each side of the interface, and the same atoms of each slab alone, for up to three pairs of endings. The values are those of the pair with the highest work of separation less the cost of its two cuts, which is the potential's less what the bare slabs gain in DFT. Band edges are those of the unstrained bulk crystals in HSE06, plus any spin–orbit shift from r²SCAN in VASP, lined up by the atoms' potentials in each slab's middle, and followed to the interface along any field there.", "check_against_measurements": {"summary": "The valence offsets were compared with published measurements on 103 pairs, whatever face was measured, and the conduction offsets on 40, many of them derived from measured gaps. They were 0.91 and 0.93 eV off (root mean square). Half of the valence offsets were within 0.38 eV, but 19 missed by over 1 eV, and the worst by 3.9 eV. Sorted afterwards, those with a face that is said to be made neutral by a partly filled plane, or with a warning of a field, did no better than predicting no change, and those with a gap of over 6 eV were about 1.2 eV off. The work and the dipole are unchecked. About a fifth of the library was added after this comparison: most of its magnets, ordered alloys and semimetals, every crystal of over 24 atoms, and those with Pr, Nd or a noble gas.", "properties": {"valence offset": {"bar": "missed, with a mean error in a change of 0.92 eV, against a bar of 0.35 and 1.76 for predicting no change", "least_change_taken_as_resolved": "0.95 eV"}, "conduction offset": {"bar": "missed, with a mean error in a change of 0.70 eV, against a bar of 0.35 and 1.42 for predicting no change", "least_change_taken_as_resolved": "0.95 eV"}}}, "known_limit": "Our DFT code often warns that a k-mesh, which is shifted off Γ, lacks the crystal's symmetry. For 107 bulk crystals with that warning, the HSE06 gaps were within 0.1 eV of VASP's. Its effect on the slabs is untested.", "warnings": ["Nothing tests how far the two crystals would react in time, or whether this interface could be grown. Other faces, endings or oxygen contents can give very different values."], "caution": "Some of these results are doubtful; see the notes after them.", "substrate": {"formula": "CaF2", "space_group": "Fm-3m", "lattice_lengths_A": [5.427, 5.427, 5.427], "face": "(111)", "cells_in_the_ending": 1, "outer_planes_before_relaxing": "F, Ca at 0.8 Å, F at 1.6 Å", "on_the_relaxed_bare_face": "each element's outermost atom lies at a depth of 0.0 Å for F and 0.8 Å for Ca", "hse06_gap_eV": 9.49, "r2scan_rvv10_gap_without_spin_orbit_coupling_eV": 7.94, "spin_orbit_coupling_included": false, "bare_ionisation_energy_eV": 9.65, "bare_electron_affinity_eV": 0.16}, "film": {"formula": "Ba2NF", "space_group": "R-3m", "lattice_lengths_A": [3.977, 3.977, 19.709], "face": "(0001)", "cells_in_the_ending": 2, "outer_planes_before_relaxing": "F, Ba₂ at 1.8 Å", "on_the_relaxed_bare_face": "each element's outermost atom lies at a depth of 0.0 Å for F, 1.3 Å for Ba and 2.8 Å for N", "note": "The lattice lengths are the unstrained crystal's, and the bare levels the strained film's.", "hse06_gap_eV": 1.84, "r2scan_rvv10_gap_without_spin_orbit_coupling_eV": 1.1, "spin_orbit_coupling_included": true, "bare_ionisation_energy_eV": 3.52, "bare_electron_affinity_eV": 1.68}, "fit": "2 cells of Ba₂NF(0001) on 2 of CaF₂(111), with [11-20] along [10-1], in 25.5 Å² and 68 atoms; the film is strained by −3.5% and −3.5% in the plane and +3.0% along its normal", "values": {"valence_offset_eV": 6.86, "conduction_offset_eV": -0.8, "work_of_separation_J_per_m2": 0.77, "shortest_distance_across_A": 2.16, "interface_dipole_eV": 0.72, "alignment": "straddling (type I), with the lower conduction edge in Ba₂NF and the higher valence edge in Ba₂NF"}, "standard_errors": {}, "definitions": {"valence_offset_eV": "The film's valence edge less the substrate's.", "conduction_offset_eV": "The film's conduction edge less the substrate's.", "work_of_separation_J_per_m2": "The energy to part the interface into two relaxed slabs, with the film still strained.", "shortest_distance_across_A": "The shortest distance between an atom of the substrate and one of the film.", "interface_dipole_eV": "How far joining raises the film's levels against the substrate's, from where a common vacuum level puts them."}, "search": ["the learned potential PET-MAD, with D3's dispersion, relaxed 32 placings, and has a work of separation of 1.11 J/m² for this one", "CaF₂ ends, before relaxing and in one cell of its face, in F, Ca at 0.8 Å, F at 1.6 Å", "Ba₂NF(0001) is made neutral by a partly filled outer plane, and ends, before relaxing and in 2 cells of its face, in F, Ba₂ at 1.8 Å"], "other_endings": [], "bonding": "shortest distance across 2.16 Å (F–Ca, the film's atom first); contacts within 1.17 times their covalent radii and 0.7 Å of both atoms' shortest: F–Ca 3.9 per nm² at 2.16 Å, Ba–F 3.9 per nm² at 3.05 Å", "structure": {"cell_A": [[3.837, 0.0, 0.0], [0.0, 6.647, 0.0], [0.0, 0.0, 60.48]], "symbols": "F Ca F F Ca F F Ca F F Ca F F Ca F F Ca F F Ca F F Ca F F Ca F F Ca F F Ca F F Ca F F Ba Ba N N Ba Ba F F Ba Ba N N Ba Ba F F Ba Ba N N Ba Ba F F Ba Ba N N Ba Ba F", "substrate_atoms": 36, "positions_from_the_learned_potential_A": [[0.0, 0.0, 7.73], [1.92, 1.11, 8.54], [0.0, 2.22, 9.33], [1.92, 1.11, 10.87], [3.83, 2.21, 11.66], [0.0, 6.64, 12.44], [0.0, 2.22, 14.02], [0.0, 0.0, 14.8], [1.92, 1.11, 15.58], [0.0, 0.0, 17.15], [1.92, 1.11, 17.93], [0.0, 2.22, 18.72], [1.92, 1.11, 20.35], [3.83, 2.23, 21.02], [3.84, 6.58, 21.94], [0.01, 2.22, 23.35], [0.0, 0.12, 24.25], [1.92, 1.25, 25.15], [1.92, 3.33, 7.73], [0.0, 4.43, 8.54], [1.92, 5.54, 9.33], [0.0, 4.43, 10.87], [1.92, 5.54, 11.66], [1.92, 3.32, 12.44], [1.92, 5.54, 14.02], [1.92, 3.32, 14.8], [0.0, 4.43, 15.58], [1.92, 3.32, 17.15], [0.0, 4.43, 17.93], [1.92, 5.54, 18.72], [0.0, 4.44, 20.31], [1.92, 5.53, 21.03], [1.92, 3.38, 21.89], [1.92, 5.5, 23.74], [1.92, 3.26, 24.18], [0.0, 3.7, 25.55], [1.94, 5.14, 52.75], [1.94, 2.94, 51.35], [0.02, 6.24, 51.4], [0.02, 4.05, 49.94], [1.93, 0.73, 49.65], [0.01, 1.83, 48.23], [1.94, 5.17, 48.31], [0.01, 6.27, 46.34], [1.93, 2.94, 46.34], [0.01, 4.05, 44.5], [1.93, 0.73, 44.5], [1.93, 5.16, 42.96], [0.01, 1.84, 42.96], [1.93, 2.94, 41.42], [0.01, 6.27, 41.42], [1.93, 0.73, 39.58], [0.01, 4.05, 39.58], [1.93, 5.16, 37.74], [0.01, 1.84, 37.74], [0.01, 6.27, 36.19], [1.93, 2.95, 36.19], [0.01, 4.05, 34.65], [1.93, 0.73, 34.65], [0.01, 1.84, 32.81], [1.93, 5.16, 32.81], [0.02, 6.28, 30.8], [1.93, 2.93, 30.88], [1.93, 0.73, 29.2], [3.83, 4.07, 29.49], [1.93, 5.12, 27.75], [0.02, 1.87, 27.73], [0.01, 6.28, 26.39]], "relaxed_positions_A": [[0.0, 0.0, 7.73], [1.92, 1.11, 8.54], [0.0, 2.22, 9.33], [1.92, 1.11, 10.87], [3.83, 2.21, 11.66], [0.0, 6.64, 12.44], [0.0, 2.22, 14.02], [0.0, 0.0, 14.8], [1.92, 1.11, 15.58], [0.0, 0.0, 17.15], [1.92, 1.11, 17.93], [0.0, 2.22, 18.72], [1.92, 1.1, 20.29], [3.84, 2.21, 21.04], [3.84, 6.6, 21.87], [0.0, 2.21, 23.3], [0.0, 0.1, 24.25], [1.92, 1.22, 25.0], [1.92, 3.33, 7.73], [0.0, 4.43, 8.54], [1.92, 5.54, 9.33], [0.0, 4.43, 10.87], [1.92, 5.54, 11.66], [1.92, 3.32, 12.44], [1.92, 5.54, 14.02], [1.92, 3.32, 14.8], [0.0, 4.43, 15.58], [1.92, 3.32, 17.15], [0.0, 4.43, 17.93], [1.92, 5.54, 18.72], [0.0, 4.43, 20.27], [1.92, 5.53, 21.09], [1.92, 3.34, 21.83], [1.92, 5.49, 23.56], [1.92, 3.28, 24.17], [0.0, 3.81, 25.38], [1.93, 5.2, 52.69], [1.93, 3.0, 51.29], [0.01, 6.3, 51.35], [0.01, 4.1, 49.88], [1.92, 0.79, 49.59], [0.01, 1.89, 48.18], [1.93, 5.23, 48.25], [0.0, 6.32, 46.29], [1.92, 3.0, 46.29], [0.0, 4.11, 44.45], [1.92, 0.78, 44.45], [1.92, 5.22, 42.9], [0.01, 1.89, 42.9], [1.92, 3.0, 41.36], [0.0, 6.32, 41.36], [1.92, 0.79, 39.52], [0.0, 4.11, 39.52], [1.92, 5.22, 37.68], [0.0, 1.89, 37.68], [0.01, 6.33, 36.14], [1.92, 3.0, 36.14], [0.0, 4.11, 34.6], [1.92, 0.79, 34.6], [0.0, 1.89, 32.75], [1.92, 5.22, 32.75], [0.01, 6.34, 30.85], [1.92, 2.99, 30.92], [1.92, 0.78, 29.19], [3.84, 4.14, 29.51], [1.92, 5.18, 27.81], [0.01, 1.93, 27.79], [0.0, 6.35, 26.37]], "largest_force_eV_per_A": 0.017}, "notes_on_the_results": {"warnings": ["In the slab of Ba₂NF, the elements' potentials have shifted from the bulk's by amounts that differ by 0.25 eV, and their mean places its edges.", "Ba₂NF's bare levels, and so the dipole, are those of its partly filled plane, and may be far from a real surface's. So may the line-up, where the crystals hardly bond."]}, "run_times": ["structure search with the learned potential PET-MAD and D3 (68 atoms): 130 s on 16 vCPUs (AMD EPYC).", "r²SCAN+rVV10 potentials and edges of a bulk crystal in our DFT code, 2 runs (3 to 4 atoms): 5 to 9 s each on 16 vCPUs (AMD EPYC, Intel Xeon).", "HSE06 band edges of a bulk crystal in our DFT code, 2 runs (3 to 4 atoms): 5 s each on 16 vCPUs (AMD EPYC, Intel Xeon).", "r²SCAN+rVV10 relaxation of a slab in our DFT code, 3 runs (32 to 68 atoms): 41 to 358 s each on 16 vCPUs (AMD EPYC).", "r²SCAN+rVV10 single point of a slab in our DFT code, 3 runs (32 to 68 atoms): 21 to 62 s each on 16 vCPUs (AMD EPYC)."]}